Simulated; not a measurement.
{"guest": "N", "face": "IrAl(110)", "about": "N on the face and between the atoms under it. That bears on whether it gathers at the face of a growing film of IrAl, or is buried in it. The face was cut from the crystal with a = 3.01 Å, with Al and Ir outermost.", "coverage": "5 N atoms in the cell, or 9.8 on each nm²", "method": "Plane-wave PAW DFT in VASP 6.6.1, with its usual datasets at 450 eV. rev-vdW-DF2 made the structures, from the proposals of the learned potential PET-MAD. RPBE, BEEF-vdW and r²SCAN+rVV10 are single points on those, with all lengths scaled to each one's own lattice. The face is an ideal one, in a small cell with no other defect, and energies are electronic unless they say otherwise. The slab is Al24Ir24, 10.8 Å thick with its lowest 16 atoms held, in a cell of 0.51 nm² by 24.1 Å. Its k-mesh is 3×3 for structures and 5×5 for energies, which are extrapolated from a Gaussian smearing of 0.2 eV, and have a dipole correction. The slab's runs have no spin, and each state was tested for a magnet from one start in rev-vdW-DF2. Against rev-vdW-DF2's, lengths are +0.8% in RPBE, +0.5% in BEEF-vdW, -0.5% in r²SCAN+rVV10. A depth is measured from the surface that a ball of radius 4 Å traces as it rolls over the film's nuclei. An atom is on the face where that is negative, shallow down to 2.15 Å, and deep from there to 4.3 Å.", "search": "PET-MAD relaxed 64 layers on the lone atom's sites, and DFT 1 of them.", "outcome": "No layer was found that both stays on the face as separate atoms and leaves the film's atoms on their sites, so no guest was taken under. In rev-vdW-DF2 the starts ended 1 with one of the film's atoms moved by over 1.5 Å. In the lowest, the guests' depths are -1.1, -1.1, -0.5, -0.5 and -0.5 Å, and a film atom has moved by 1.5 Å.", "run_times": ["rev-vdW-DF2 single points on a crystal at several volumes in VASP (2 atoms): 395 s on 16 vCPUs (AMD EPYC).", "RPBE single points on a crystal at several volumes in VASP (2 atoms): 24 s on 16 vCPUs (AMD EPYC).", "BEEF-vdW single points on a crystal at several volumes in VASP (2 atoms): 438 s on 16 vCPUs (AMD EPYC).", "r²SCAN+rVV10 single points on a crystal at several volumes in VASP (2 atoms): 107 s on 16 vCPUs (AMD EPYC).", "a search with the learned potential PET-MAD, 2 runs (48 to 53 atoms): 47 to 147 s each on 16 vCPUs (AMD EPYC, Intel Xeon).", "rev-vdW-DF2 relaxation of a slab in VASP, with the learned potential PET-MAD choosing the steps, 3 runs (48 to 53 atoms): 477 to 588 s each on 16 vCPUs (AMD EPYC).", "rev-vdW-DF2 single point on a slab in VASP, with Bader's charges by critic2 (48 atoms): 340 s on 16 vCPUs (AMD EPYC).", "RPBE, BEEF-vdW and r²SCAN+rVV10 single points on a slab in VASP (48 atoms): 1,588 s on 16 vCPUs (AMD EPYC).", "rev-vdW-DF2 test for spin in VASP (48 atoms): 706 s on 16 vCPUs (AMD EPYC).", "rev-vdW-DF2 relaxation of a molecule, and its single points in four functionals, in VASP, 2 runs (2 to 4 atoms): 132 to 197 s each on 16 vCPUs (AMD EPYC, Intel Xeon)."]}